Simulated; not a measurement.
{"formula": "V4SiTe4", "space_group": "Pbam", "property": "magnetic ground state among collinear orders", "method": {"name": "r²SCAN+rVV10", "program": "dft", "known_error": "On metals of V to Ni other than oxides and halides in our tests, it told rightly whether a magnet has a net moment or is an antiferromagnet in 82 of 96, made strong magnets' net moments 14% too large on average, and gave moments to 13 of 22 that have no magnetic order. Its competing phases and elements may have used any of our builds. Put on one zero, their energies agreed within 0.13 meV per atom in nine of ten, but about one magnetic run in fifty ended in another state."}, "notes": ["The moments are spins alone, and a site's is that within a sphere whose radius is about 0.4 of its atom's shortest bond.", "A label such as V1 counts that element's sites, in the structure's order.", "The values with spin–orbit coupling rest on a further run, with no atom moved and the spins started along c. All the others leave it out.", "Plain r²SCAN's moments in the antiferromagnetic metals that we tested were about right where the measured ones are large, but 1 to 2 μB too high where those are about 2 μB or less. Plain r²SCAN also gives moments, small or large, to many metals that have no magnetic order."], "caution": "Some of these results are doubtful; see the notes after them.", "structure": {"cell": {"a": 10.258, "b": 17.781, "c": 4.575}, "sites": [["V", "4g", 0.0581, 0.1171, 0], ["V", "4g", 0.2045, 0.9679, 0], ["V", "4h", 0.1032, 0.894, 0.5], ["V", "4h", 0.1847, 0.0605, 0.5], ["Si", "4e", 0, 0, 0.25], ["Te", "4g", 0.178, 0.8177, 0], ["Te", "4g", 0.1788, 0.6039, 0], ["Te", "4h", 0.0965, 0.2036, 0.5], ["Te", "4h", 0.1485, 0.4424, 0.5]], "relaxed_in": "r²SCAN+rVV10", "starting_structure": "a guess, made by putting other elements into another crystal's structure, and relaxing or resizing it with learned potentials"}, "values": {"magnetic_order": "antiferromagnetic", "kind_of_order_is_decided_in_this_method": false, "net_moment_μB_per_formula_unit": 0.0, "site_moments_μB": {"V1": [0.59, -0.59], "V2": [0.09, -0.09], "V3": [0.39, -0.39], "V4": [0.47, -0.47]}, "with_spin_orbit": {"sizes_of_spin_moments_μB": {"V": {"from": 0.13, "to": 0.52}}}, "without_it_on_the_same_k_points": {"sizes_of_spin_moments_μB": {"V": {"from": 0.16, "to": 0.54}}}, "list_of_orders": [{"order": "the ground state's order (spins opposed in all of the V1–V4 pairs at 2.81 Å and all of the V3–V4 pairs at 6.33 Å)", "energy_meV_per_magnetic_atom": -0.1}, {"order": "no moments", "energy_meV_per_magnetic_atom": 0}]}, "ground_state": {"method": "r²SCAN+rVV10", "program": "dft", "energy_above_hull_meV_per_atom": 51}, "notes_on_the_results": {"notes": ["By their coarse meshes of k-points, the list's energies can be several meV off.", "The magnetic order is undecided, since the lowest states are too close to rank with confidence. The values are for one of them. Spins are opposed in all of the V1–V4 pairs at 2.82 Å and in all of the V1–V3 pairs at 2.83 Å. DFT often gives a metal weak moments that the real one lacks, so this one's may not be real.", "This is the lowest state found from 15 collinear starts. The list's distances and energies, per magnetic atom, are from rougher runs with fewer k-points, on the structure relaxed from parallel spins. With the two compared states relaxed and with the full k-points, this state lies 0.8 meV per magnetic atom below the state without moments. The atoms that count as magnetic here are 3/4 of the V."]}}